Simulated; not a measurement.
{"material": "I4₁/a SrAu₂O₄(100) on Pmn2₁ Cu₂HgSiS₄(110)", "family": "junctions of semiconductors and insulators", "design": {"substrate": "Cu2HgSiS4", "film": "SrAu2O4", "fit": 1}, "method": "One abrupt interface between two stoichiometric slabs in vacuum, at 0 K, with the film strained to the substrate. Indices are on the axes of each space group's standard setting. Each crystal was relaxed beforehand in r²SCAN+rVV10 in VASP. The learned potential PET-MAD ranked its faces and endings, and with D3 chose the arrangement, and but for magnetic metals and some other magnets set the film's thinning and inner displacements and each slab's far face, which DFT holds as they are. r²SCAN+rVV10 in our DFT code (PAW, 480 eV, dipole correction) relaxed up to 6 Å on each side of the interface, and the same atoms of each slab alone, for up to three pairs of endings. The values are those of the pair with the highest work of separation less the cost of its two cuts, which is the potential's less what the bare slabs gain in DFT. Band edges are those of the unstrained bulk crystals in HSE06, plus any spin–orbit shift from r²SCAN in VASP, lined up by the atoms' potentials in each slab's middle, and followed to the interface along any field there.", "check_against_measurements": {"summary": "The valence offsets were compared with published measurements on 103 pairs, whatever face was measured, and the conduction offsets on 40, many of them derived from measured gaps. They were 0.91 and 0.93 eV off (root mean square). Half of the valence offsets were within 0.38 eV, but 19 missed by over 1 eV, and the worst by 3.9 eV. Sorted afterwards, those with a face that is said to be made neutral by a partly filled plane, or with a warning of a field, did no better than predicting no change, and those with a gap of over 6 eV were about 1.2 eV off. The work and the dipole are unchecked. About a fifth of the library was added after this comparison: most of its magnets, ordered alloys and semimetals, every crystal of over 24 atoms, and those with Pr, Nd or a noble gas.", "properties": {"valence offset": {"bar": "missed, with a mean error in a change of 0.92 eV, against a bar of 0.35 and 1.76 for predicting no change", "least_change_taken_as_resolved": "0.95 eV"}, "conduction offset": {"bar": "missed, with a mean error in a change of 0.70 eV, against a bar of 0.35 and 1.42 for predicting no change", "least_change_taken_as_resolved": "0.95 eV"}}}, "known_limit": "Our DFT code often warns that a k-mesh, which is shifted off Γ, lacks the crystal's symmetry. For 107 bulk crystals with that warning, the HSE06 gaps were within 0.1 eV of VASP's. Its effect on the slabs is untested.", "warnings": ["Nothing tests how far the two crystals would react in time, or whether this interface could be grown. Other faces, endings or oxygen contents can give very different values."], "caution": "Some of these results are doubtful; see the notes after them.", "substrate": {"formula": "Cu2HgSiS4", "space_group": "Pmn2_1", "lattice_lengths_A": [7.58, 6.42, 6.249], "face": "(110)", "cells_in_the_ending": 1, "outer_planes_before_relaxing": "HgS, CuS at 0.4 Å, CuS at 1.2 Å, SiS at 1.7 Å", "on_the_relaxed_bare_face": "each element's outermost atom lies at a depth of 0.0 Å for S, 0.5 Å for Hg, 1.0 Å for Cu and 1.6 Å for Si", "hse06_gap_eV": 1.64, "r2scan_rvv10_gap_without_spin_orbit_coupling_eV": 0.74, "spin_orbit_coupling_included": true, "bare_ionisation_energy_eV": 5.7, "bare_electron_affinity_eV": 4.06}, "film": {"formula": "SrAu2O4", "space_group": "I4_1/a", "lattice_lengths_A": [6.176, 6.176, 10.201], "face": "(100)", "cells_in_the_ending": 1, "outer_planes_before_relaxing": "AuO, O at 0.4 Å, O₂ at 0.8 Å, Sr₂Au₂ at 1.7 Å (the cut goes through a plane of Au₂O₂, and leaves it partly filled, with AuO)", "on_the_relaxed_bare_face": "each element's outermost atom lies at a depth of 0.0 Å for O, 0.3 Å for Au and 1.7 Å for Sr", "note": "The lattice lengths are the unstrained crystal's, and the bare levels the strained film's.", "hse06_gap_eV": 3.13, "r2scan_rvv10_gap_without_spin_orbit_coupling_eV": 1.93, "spin_orbit_coupling_included": true, "bare_ionisation_energy_eV": 7.47, "bare_electron_affinity_eV": 4.34}, "fit": "1 cell of SrAu₂O₄(100) on 1 of Cu₂HgSiS₄(110), with [010] along [001], in 62.1 Å² and 164 atoms; the film is strained by +1.2% and −2.6% in the plane and +1.1% along its normal", "values": {"valence_offset_eV": -1.07, "conduction_offset_eV": 0.42, "work_of_separation_J_per_m2": 1.33, "shortest_distance_across_A": 1.88, "interface_dipole_eV": 0.69, "alignment": "straddling (type I), with the lower conduction edge in Cu₂HgSiS₄ and the higher valence edge in Cu₂HgSiS₄"}, "standard_errors": {}, "definitions": {"valence_offset_eV": "The film's valence edge less the substrate's.", "conduction_offset_eV": "The film's conduction edge less the substrate's.", "work_of_separation_J_per_m2": "The energy to part the interface into two relaxed slabs, with the film still strained.", "shortest_distance_across_A": "The shortest distance between an atom of the substrate and one of the film.", "interface_dipole_eV": "How far joining raises the film's levels against the substrate's, from where a common vacuum level puts them."}, "search": ["the learned potential PET-MAD, with D3's dispersion, relaxed 32 placings, and has a work of separation of 1.37 J/m² for this one", "Cu₂HgSiS₄ ends, before relaxing and in one cell of its face, in HgS, CuS at 0.4 Å, CuS at 1.2 Å, SiS at 1.7 Å", "SrAu₂O₄ ends, before relaxing and in one cell of its face, in AuO, O at 0.4 Å, O₂ at 0.8 Å, Sr₂Au₂ at 1.7 Å (the cut goes through a plane of Au₂O₂, and leaves it partly filled, with AuO)"], "other_endings": [], "bonding": "shortest distance across 1.88 Å (O–Cu, the film's atom first); contacts within 1.17 times their covalent radii and 0.7 Å of both atoms' shortest: O–Cu 3.2 per nm² at 1.88–1.95 Å, O–Hg 1.6 per nm² at 2.01 Å, Au–S 1.6 per nm² at 2.41 Å, Sr–S 1.6 per nm² at 3.11 Å", "structure": {"cell_A": [[6.249, 0.0, 0.0], [0.0, 9.933, 0.0], [0.0, 0.0, 57.6]], "symbols": "Hg S Cu S Cu S Si S S Si S Cu S Cu S Hg Hg S Cu S Cu S Si S S Si S Cu S Cu S Hg Hg S Cu S Cu S Si S S Si S Cu S Cu S Hg Hg S Cu S Cu S Si S S Si S Cu S Cu S Hg Hg S Cu S Cu S Si S S Si S Cu S Cu S Hg O Au O O O Sr Sr Au Au O O O O Au Au O O O O Sr Sr Au Au O O O O Au Au O O O O Sr Sr Au Au O O O O Au Au O O O O Sr Sr Au Au O O O O Au Au O O O O Sr Sr Au Au O O O O Au Au O O O O Sr Sr Au Au O O O Au O", "substrate_atoms": 80, "positions_from_the_learned_potential_A": [[0.29, 6.78, 7.73], [2.65, 6.35, 7.21], [3.24, 8.27, 8.2], [5.32, 8.93, 7.71], [0.27, 3.07, 9.0], [2.36, 3.08, 8.32], [3.09, 4.98, 8.8], [5.25, 4.91, 8.9], [2.05, 9.69, 9.41], [6.17, 9.51, 9.58], [5.31, 1.48, 9.95], [3.02, 1.75, 10.02], [2.29, 5.67, 10.7], [0.01, 5.9, 10.72], [5.7, 8.1, 11.14], [3.15, 8.06, 11.16], [0.06, 2.35, 12.17], [2.58, 2.3, 12.18], [3.13, 4.49, 12.47], [5.4, 4.72, 12.54], [0.01, 8.82, 13.22], [2.28, 8.92, 13.44], [3.1, 0.94, 13.75], [5.23, 0.81, 13.9], [2.11, 5.47, 14.26], [6.22, 5.34, 14.42], [5.4, 7.29, 14.72], [3.13, 7.4, 14.94], [2.28, 1.57, 15.62], [0.01, 1.8, 15.69], [5.7, 4.0, 16.0], [3.17, 3.95, 16.06], [0.04, 8.12, 17.01], [2.58, 8.07, 17.06], [3.13, 0.34, 17.37], [5.4, 0.57, 17.44], [0.01, 4.67, 18.12], [2.28, 4.77, 18.34], [3.1, 6.73, 18.65], [5.23, 6.6, 18.8], [2.11, 1.32, 19.16], [6.22, 1.19, 19.31], [5.4, 3.14, 19.62], [3.13, 3.25, 19.84], [2.28, 7.35, 20.52], [0.01, 7.58, 20.59], [5.7, 9.78, 20.9], [3.17, 9.74, 20.96], [0.04, 3.97, 21.9], [2.58, 3.92, 21.96], [3.13, 6.12, 22.27], [5.4, 6.35, 22.34], [0.01, 0.52, 23.02], [2.28, 0.63, 23.24], [3.1, 2.58, 23.55], [5.23, 2.45, 23.7], [2.11, 7.11, 24.06], [6.22, 6.98, 24.21], [5.4, 8.93, 24.52], [3.13, 9.03, 24.74], [2.28, 3.2, 25.42], [0.01, 3.43, 25.49], [5.69, 5.62, 25.79], [3.16, 5.59, 25.89], [0.04, 9.88, 26.81], [2.55, 9.67, 26.92], [3.1, 1.95, 27.18], [5.36, 2.25, 27.18], [6.19, 6.12, 28.0], [2.21, 6.34, 28.12], [3.06, 8.25, 28.49], [5.2, 8.14, 28.35], [2.11, 2.97, 28.91], [0.02, 2.98, 29.0], [5.36, 4.78, 29.59], [3.06, 4.88, 29.74], [2.54, 8.79, 30.49], [5.67, 9.23, 30.13], [5.82, 1.5, 30.49], [3.8, 2.28, 31.33], [3.07, 0.5, 50.39], [4.21, 2.07, 50.15], [5.0, 3.85, 49.94], [5.94, 1.16, 49.79], [2.75, 7.71, 49.41], [4.13, 5.87, 48.76], [0.78, 3.19, 48.69], [2.48, 9.51, 48.73], [5.68, 9.48, 48.7], [5.51, 7.74, 47.77], [2.23, 1.35, 47.79], [3.07, 3.82, 47.41], [0.03, 5.25, 47.38], [1.01, 7.0, 47.18], [3.99, 2.07, 47.17], [4.92, 0.31, 46.93], [1.9, 8.76, 46.95], [2.76, 6.26, 46.56], [5.78, 2.76, 46.55], [0.94, 0.79, 45.61], [4.07, 8.23, 45.62], [5.63, 4.53, 45.62], [2.51, 4.53, 45.62], [2.3, 2.77, 44.67], [5.43, 6.27, 44.67], [6.24, 8.75, 44.26], [3.12, 0.29, 44.25], [4.07, 2.04, 44.06], [0.94, 7.01, 44.05], [1.88, 5.26, 43.86], [5.01, 3.78, 43.85], [5.83, 1.3, 43.44], [2.7, 7.74, 43.44], [4.07, 5.76, 42.5], [0.94, 3.28, 42.49], [2.5, 9.49, 42.49], [5.63, 9.49, 42.49], [5.43, 7.74, 41.55], [2.3, 1.3, 41.55], [3.12, 3.79, 41.14], [6.25, 5.25, 41.13], [0.94, 7.0, 40.93], [4.06, 2.04, 40.93], [5.01, 0.29, 40.73], [1.89, 8.75, 40.73], [2.7, 6.27, 40.32], [5.83, 2.77, 40.31], [0.94, 0.79, 39.37], [4.07, 8.24, 39.37], [5.63, 4.52, 39.37], [2.5, 4.52, 39.37], [2.3, 2.77, 38.43], [5.43, 6.27, 38.43], [6.24, 8.75, 38.01], [3.12, 0.29, 38.01], [4.07, 2.04, 37.81], [0.94, 7.01, 37.81], [1.88, 5.26, 37.61], [5.01, 3.78, 37.61], [5.82, 1.3, 37.19], [2.71, 7.74, 37.19], [4.08, 5.74, 36.27], [0.93, 3.28, 36.26], [2.51, 9.49, 36.25], [5.62, 9.48, 36.25], [5.46, 7.73, 35.32], [2.26, 1.31, 35.32], [3.07, 3.79, 34.88], [0.09, 5.27, 34.96], [0.99, 7.02, 34.72], [4.01, 2.04, 34.67], [4.94, 0.27, 34.49], [1.93, 8.77, 34.46], [2.77, 6.31, 34.12], [5.75, 2.74, 34.04], [0.86, 0.83, 33.22], [4.19, 8.08, 33.16], [5.72, 4.49, 33.06], [2.54, 4.61, 33.13], [2.14, 2.82, 32.33], [5.67, 6.3, 32.27], [6.17, 8.86, 31.92], [1.03, 7.23, 31.52], [2.21, 5.58, 31.37]], "relaxed_positions_A": [[0.29, 6.78, 7.73], [2.65, 6.35, 7.21], [3.24, 8.27, 8.2], [5.32, 8.93, 7.71], [0.27, 3.07, 9.0], [2.36, 3.08, 8.32], [3.09, 4.98, 8.8], [5.25, 4.91, 8.9], [2.05, 9.69, 9.41], [6.17, 9.51, 9.58], [5.31, 1.48, 9.95], [3.02, 1.75, 10.02], [2.29, 5.67, 10.7], [0.01, 5.9, 10.72], [5.7, 8.1, 11.14], [3.15, 8.06, 11.16], [0.06, 2.35, 12.17], [2.58, 2.3, 12.18], [3.13, 4.49, 12.47], [5.4, 4.72, 12.54], [0.01, 8.82, 13.22], [2.28, 8.92, 13.44], [3.1, 0.94, 13.75], [5.23, 0.81, 13.9], [2.11, 5.47, 14.26], [6.22, 5.34, 14.42], [5.4, 7.29, 14.72], [3.13, 7.4, 14.94], [2.28, 1.57, 15.62], [0.01, 1.8, 15.69], [5.7, 4.0, 16.0], [3.17, 3.95, 16.06], [0.04, 8.12, 17.01], [2.58, 8.07, 17.06], [3.13, 0.34, 17.37], [5.4, 0.57, 17.44], [0.01, 4.67, 18.12], [2.28, 4.77, 18.34], [3.1, 6.73, 18.65], [5.23, 6.6, 18.8], [2.11, 1.32, 19.16], [6.22, 1.19, 19.31], [5.4, 3.14, 19.62], [3.13, 3.25, 19.84], [2.28, 7.35, 20.52], [0.01, 7.58, 20.59], [5.7, 9.78, 20.9], [3.17, 9.74, 20.96], [0.04, 3.97, 21.9], [2.58, 3.92, 21.96], [3.13, 6.12, 22.27], [5.4, 6.35, 22.34], [0.01, 0.52, 23.02], [2.28, 0.63, 23.24], [3.1, 2.58, 23.55], [5.23, 2.45, 23.7], [2.11, 7.11, 24.06], [6.22, 6.98, 24.21], [5.4, 8.93, 24.52], [3.13, 9.03, 24.74], [2.28, 3.2, 25.42], [0.01, 3.43, 25.49], [5.69, 5.62, 25.8], [3.16, 5.58, 25.86], [0.06, 9.89, 26.76], [2.56, 9.67, 26.93], [3.11, 1.95, 27.19], [5.36, 2.25, 27.18], [6.2, 6.16, 28.02], [2.23, 6.34, 28.13], [3.06, 8.26, 28.5], [5.2, 8.17, 28.35], [2.1, 2.98, 28.92], [0.01, 2.97, 29.01], [5.34, 4.78, 29.59], [3.08, 4.88, 29.77], [2.58, 8.77, 30.53], [5.65, 9.22, 30.17], [5.81, 1.5, 30.51], [3.77, 2.26, 31.31], [3.08, 0.5, 50.38], [4.22, 2.07, 50.14], [5.01, 3.85, 49.93], [5.95, 1.16, 49.78], [2.76, 7.71, 49.4], [4.14, 5.87, 48.75], [0.79, 3.19, 48.68], [2.49, 9.51, 48.72], [5.69, 9.48, 48.69], [5.52, 7.74, 47.76], [2.24, 1.35, 47.78], [3.08, 3.82, 47.4], [0.04, 5.25, 47.37], [1.02, 7.0, 47.17], [4.0, 2.06, 47.16], [4.92, 0.31, 46.92], [1.91, 8.76, 46.94], [2.77, 6.26, 46.55], [5.79, 2.76, 46.54], [0.95, 0.79, 45.6], [4.07, 8.23, 45.61], [5.64, 4.52, 45.61], [2.51, 4.53, 45.61], [2.31, 2.77, 44.67], [5.44, 6.27, 44.66], [6.25, 8.75, 44.25], [3.13, 0.29, 44.25], [4.08, 2.04, 44.05], [0.95, 7.0, 44.05], [1.89, 5.25, 43.85], [5.02, 3.78, 43.84], [5.84, 1.3, 43.43], [2.71, 7.74, 43.43], [4.07, 5.76, 42.49], [0.95, 3.28, 42.48], [2.51, 9.48, 42.48], [5.64, 9.49, 42.49], [5.44, 7.74, 41.54], [2.31, 1.3, 41.54], [3.13, 3.79, 41.13], [6.26, 5.25, 41.12], [0.95, 7.0, 40.93], [4.07, 2.04, 40.92], [5.02, 0.29, 40.72], [1.9, 8.75, 40.72], [2.71, 6.27, 40.31], [5.84, 2.77, 40.3], [0.95, 0.79, 39.36], [4.08, 8.24, 39.36], [5.64, 4.52, 39.36], [2.51, 4.52, 39.36], [2.31, 2.77, 38.42], [5.44, 6.27, 38.42], [6.25, 8.75, 38.0], [3.13, 0.29, 38.0], [4.08, 2.04, 37.8], [0.95, 7.0, 37.8], [1.89, 5.25, 37.6], [5.02, 3.78, 37.6], [5.82, 1.3, 37.18], [2.71, 7.73, 37.18], [4.09, 5.74, 36.26], [0.94, 3.28, 36.25], [2.52, 9.49, 36.25], [5.63, 9.48, 36.25], [5.47, 7.72, 35.32], [2.29, 1.31, 35.33], [3.09, 3.78, 34.87], [0.08, 5.27, 34.97], [1.0, 7.01, 34.71], [4.03, 2.04, 34.66], [4.96, 0.27, 34.49], [1.94, 8.77, 34.47], [2.77, 6.31, 34.1], [5.77, 2.74, 34.02], [0.88, 0.83, 33.25], [4.2, 8.09, 33.18], [5.73, 4.51, 33.06], [2.54, 4.6, 33.12], [2.13, 2.8, 32.33], [5.66, 6.31, 32.26], [6.19, 8.86, 31.94], [1.03, 7.23, 31.52], [2.17, 5.54, 31.36]], "largest_force_eV_per_A": 0.064}, "notes_on_the_results": {"warnings": ["The slab of SrAu₂O₄ carries a field, by which its levels are put 0.15 eV lower at the interface than in its middle. The values are less sure for that.", "Alone, the slab of SrAu₂O₄ has states deep in its gap, as a face that isn't fully reconstructed does. Its bare levels, the dipole and the work may therefore be far from a real surface's, and so may the line-up where the crystals hardly bond.", "The joined cell has next to no gap in r²SCAN, so the offsets depend on how the states there are filled.", "The crystals have begun to react or mix, and the values include that. These atoms have lost at least half of their shortest bonds to their own crystal, and are bonded to the other: 1 S of Cu₂HgSiS₄ (from Cu to Au)."]}, "run_times": ["structure search with the learned potential PET-MAD and D3 (164 atoms): 585 s on 16 vCPUs (AMD EPYC).", "r²SCAN+rVV10 potentials and edges of a bulk crystal in our DFT code, 2 runs (14 to 16 atoms): 7 to 8 s each on 16 vCPUs (AMD EPYC).", "HSE06 band edges of a bulk crystal in our DFT code, 2 runs (14 to 16 atoms): 9 to 14 s each on 16 vCPUs (AMD EPYC).", "r²SCAN+rVV10 relaxation of a slab in our DFT code, 3 runs (80 to 164 atoms): 63 to 508 s each on 16 vCPUs (AMD EPYC).", "r²SCAN+rVV10 single point of a slab in our DFT code, 3 runs (80 to 164 atoms): 56 to 404 s each on 16 vCPUs (Intel Xeon)."]}